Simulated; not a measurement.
{"property": "segregation of a dopant, solute or vacancy to a planar fault", "host": "Al", "host_structure": "fcc", "fault": "top of the slip by 1/6[1 1 -2] on (1 1 1)", "guest": "Pt on a site of Al", "series": ["Guests on sites of Al at the top of the slip by 1/6[1 1 -2] on (1 1 1) in fcc Al"], "definition": "A segregation energy is that of the cell with the guest at a site, less that with it at the reference, 10.4 Å from the fault's middle. A negative one means that the fault binds the guest. The crystal has slipped by 0.62 of the vector, where its energy is highest, so a negative one lowers the barrier to slip.", "method": "r²SCAN, with plane waves and PAW, in a fixed periodic cell of 120 sites, in which the faults lie 23 Å apart and the guest 9.8 Å from its images. The learned potential PET-MAD, which knows no charge, relaxed 15 starts, with the guest or its neighbours pushed off each site. r²SCAN relaxed every atom, from each ideal site, keeping each start's symmetry, with each atomic plane's centre held sideways. The plane waves faded out smoothly about a cutoff of 570 eV, with Gaussian smearing of 0.2 eV, and energies are taken to zero width. It was relaxed on 4×4×2 k-points, and its energy is on 10×10×3. The DFT code's search for lower electronic states ran on each final structure, on the coarser mesh, and included magnetic ones. PBEsol and RPBE repeated the main sites as single points on r²SCAN's structures, at 330 and 330 eV. The structures were scaled by 1.005 for PBEsol and 1.018 for RPBE, which brings the pure host to that functional's own volume. There is no spin–orbit coupling, and no vibration or temperature. Neighbours are listed out to 3.45 Å, or to 1.22 times the nearest one's distance if that is more.", "known_errors": "These segregation energies haven't been checked against measurements. Wider or longer cells, or denser k-meshes, moved the energies of ten substitutional solutes in nonmagnetic elemental metals by 0.005 eV (5%) on average, and at most by 0.02. Larger cells weren't tried in compounds. A search with three times the starts and no symmetry changed one of 13 cases drawn at random, none of them an interstitial, by over 0.01 eV. That was Ni in TiN, by 0.06, which can leave its site in several directions. A metal's expansion is an estimate, corrected by the finer mesh's stress and a guessed stiffness, and can differ by 0.05 Å from its relaxed structure's.", "segregation_energy_on_the_site_nearest_the_fault's_middle_eV": {"r2SCAN": -0.022, "PBEsol": -0.009, "RPBE": -0.011}, "agreement": "A method is within 0.01 of zero, so the sign is unsure. They span 0.013, or 93% of their mean size.", "lowest_site_near_the_fault": {"height_ang": -5.82, "segregation_energy_eV": {"r2SCAN": -0.048, "PBEsol": -0.046, "RPBE": -0.045}}, "sites": [{"height_ang": -1.19, "segregation_energy_eV": {"r2SCAN": -0.022, "PBEsol": -0.009, "RPBE": -0.011}, "r2SCAN": {"without_the_guest": {"neighbours_ang": "2 Al at 2.783, 6 Al at 2.825, 3 Al at 2.832, 1 Al at 3.283"}, "neighbours_ang": "2 Al at 2.657, 1 Al at 2.675, 2 Al at 2.734, 2 Al at 2.787, 2 Al at 2.814, 2 Al at 2.822", "move_off_the_site_ang": 0.2, "segregation_on_the_coarser_mesh_eV": -0.037}}, {"height_ang": -3.51, "segregation_energy_eV": {"r2SCAN": 0.073, "PBEsol": 0.073, "RPBE": 0.069}, "r2SCAN": {"without_the_guest": {"neighbours_ang": "9 Al at 2.824, 3 Al at 2.832"}, "neighbours_ang": "2 Al at 2.729, 1 Al at 2.741, 2 Al at 2.765, 2 Al at 2.787, 2 Al at 2.811, 1 Al at 2.844, 2 Al at 2.856", "move_off_the_site_ang": 0.08, "segregation_on_the_coarser_mesh_eV": 0.063}}, {"height_ang": -5.82, "segregation_energy_eV": {"r2SCAN": -0.048, "PBEsol": -0.046, "RPBE": -0.045}, "r2SCAN": {"without_the_guest": {"neighbours_ang": "12 Al at 2.825"}, "neighbours_ang": "1 Al at 2.769, 2 Al at 2.774, 2 Al at 2.780, 2 Al at 2.787, 4 Al at 2.796, 1 Al at 2.802", "move_off_the_site_ang": 0.02, "segregation_on_the_coarser_mesh_eV": -0.064}}, {"height_ang": -8.12, "segregation_energy_eV": {"r2SCAN": -0.009}, "r2SCAN": {"without_the_guest": {"neighbours_ang": "12 Al at 2.826"}, "neighbours_ang": "10 Al at 2.787, 2 Al at 2.790", "move_off_the_site_ang": 0.0, "segregation_on_the_coarser_mesh_eV": -0.012}}, {"height_ang": -10.43, "role": "the reference", "stands_at_eV": 0.0, "r2SCAN": {"without_the_guest": {"neighbours_ang": "12 Al at 2.826"}, "neighbours_ang": "3 Al at 2.782, 9 Al at 2.789", "move_off_the_site_ang": 0.01}}], "change_in_the_fault's_energy_for_each_percent_of_those_sites_mJ_per_m2": {"about": "It's an estimate for dilute guests spread at random, with no segregation. One part sums the energies on the 6 atomic planes of Al nearest the fault, and is uncertain by about 1.3, from the reference alone. The other is from the fault's own stress, as each per cent changes the lattice by −0.097%, taken as alike along all axes.", "r2SCAN": 0.1, "its_parts": {"from_the_sites": 0.1, "from_the_lattice": 0.0}}, "relaxation_volume_at_the_reference_from_the_cell's_pressure_r2SCAN_ang3": -4.7, "clean_fault_r2SCAN": {"energy_mJ_per_m2": 218, "expansion_along_the_normal_ang": 0.09, "volume_for_each_site_ang3": 16.02}, "perfect_crystal_r2SCAN": {"space_group": "Fm-3m (225)", "unstrained_cell_to_which_the_indices_refer": {"a_ang": 3.995, "b_ang": 3.995, "c_ang": 3.995, "alpha": 90.0, "beta": 90.0, "gamma": 90.0}, "bulk_modulus_at_fixed_shape_and_sites_GPa": 92}, "structures_r2SCAN": {"about": "The atoms are those nearest the guest, in Å from it, with z along the fault's normal.", "cell_ang": [[8.475, -4.893, 0.0], [0.0, 9.786, 0.0], [-0.537, 1.321, 23.177]], "at_a_height_of_-1.19_ang": ["Pt 0.000 0.000 0.000", "Al -0.030 1.608 -2.114", "Al 1.378 -0.831 -2.113", "Al -1.437 -0.830 -2.099", "Al 1.351 2.365 0.225", "Al 2.725 -0.014 0.225", "Al -2.777 -0.010 0.233", "Al -1.397 -2.400 0.232", "Al -0.554 1.254 2.457", "Al 0.810 -1.107 2.457", "Al 1.358 -2.469 0.155", "Al -1.458 2.411 0.155", "Al -2.028 -1.172 2.637", "Al 2.296 1.324 2.632", "Al 2.828 1.632 -2.105", "Al -0.040 -3.321 -2.124", "Al -2.896 1.625 -2.124", "Al -0.571 -3.587 2.577", "Al -3.393 1.299 2.577", "Al 0.851 3.742 2.570", "Al 3.666 -1.135 2.570", "Al 1.383 0.798 -4.396", "Al -0.033 -1.649 -4.396", "Al -1.444 0.795 -4.397", "Al 4.177 -0.818 -2.088", "Al -1.451 4.043 -2.107", "Al 2.777 -3.279 -2.106", "Al -2.837 -3.261 -2.081", "Al 4.205 2.428 0.238", "Al -0.043 4.867 0.201"], "at_the_reference": ["Pt 0.000 0.000 0.000", "Al -1.395 0.806 2.267", "Al 1.396 0.805 2.267", "Al 0.000 -1.611 2.268", "Al 1.394 2.414 -0.006", "Al 2.788 0.001 -0.006", "Al -1.394 -2.414 -0.005", "Al 1.394 -2.414 -0.005", "Al -2.789 0.000 -0.005", "Al -1.394 2.415 -0.006", "Al 1.394 -0.804 -2.279", "Al -1.394 -0.803 -2.279", "Al 0.000 1.610 -2.280", "Al 2.846 -1.643 2.300", "Al -2.847 -1.643 2.299", "Al 0.000 3.287 2.299", "Al 2.846 1.643 -2.312", "Al 0.000 -3.286 -2.312", "Al -2.846 1.644 -2.313", "Al -1.409 -0.814 4.580", "Al 0.000 1.627 4.580", "Al 1.409 -0.814 4.580", "Al 2.808 3.250 2.286", "Al 1.409 -4.056 2.287", "Al -4.218 0.807 2.287", "Al -2.809 3.249 2.286", "Al 1.408 0.814 -4.589", "Al 0.000 -1.625 -4.590", "Al -1.409 0.814 -4.589", "Al -2.809 -3.249 -2.299"]}, "run_times": ["r²SCAN relaxation of the perfect crystal, in the DFT code (1 atoms): 9 s on 8 vCPUs (AMD EPYC).", "r²SCAN single points of the perfect crystal, in the DFT code (10 atoms): 59 s on 8 vCPUs (AMD EPYC).", "r²SCAN relaxations and single points along a slip, in the DFT code, 2 runs (10 atoms): 62 to 598 s each on 16 vCPUs (AMD EPYC).", "a search of a guest's sites and forms on the learned potential PET-MAD (120 atoms): 50 s on 16 vCPUs (AMD EPYC).", "r²SCAN runs of the wide cell without a guest, in the DFT code, 2 runs (120 atoms): 200 to 260 s each on 16 vCPUs (AMD EPYC, AMD EPYC 9755).", "r²SCAN relaxation and single point of a guest at one site, in the DFT code, 5 runs (120 atoms): 673 to 913 s each on 32 vCPUs (AMD EPYC, AMD EPYC 9755).", "PBEsol search for the perfect crystal's volume, in the DFT code (1 atoms): 4 s on 8 vCPUs (AMD EPYC).", "PBEsol single points on r²SCAN's structures, in the DFT code, 4 runs (120 atoms): 243 to 1,168 s each on 16 vCPUs (AMD EPYC, AMD EPYC 9755, Intel Xeon).", "RPBE search for the perfect crystal's volume, in the DFT code (1 atoms): 5 s on 8 vCPUs (AMD EPYC).", "RPBE single points on r²SCAN's structures, in the DFT code, 4 runs (120 atoms): 392 to 571 s each on 16 vCPUs (AMD EPYC, AMD EPYC 9755, Intel Xeon)."]}